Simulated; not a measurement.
{"material": "amorphous Si₃N₄ on Si(001), slab 2 of 3", "what": "A dielectric film's permittivity, and the inverse capacitance of its ideal interface, calculated in r²SCAN+rVV10", "check_against_measurements": "Neither the interface capacitance nor the permittivity was checked against measurements on such a channel. On six capacitors the same method's interface capacitance failed its check, doing worse than guessing. So it is only this model interface's, and shouldn't be taken for a real device's.", "starting_cell": "A slab has 21 Å of the channel, at r²SCAN's lattice from VASP, under 14 Å of the insulator, in a cell of 59 Å² with vacuum on both sides. Hydrogen closes the channel's back, and one of its deep planes is held. The film is one small network of tetrahedra, which stands in for the glass but repeats with the cell. Its own bonds all join a cation to an anion, hydrogen closes its top, and the interface is abrupt, with no interlayer. By our own rule, the channel's 8 cut bonds go to the film's anions. 16 networks were annealed by switching bonds under a model of springs. The learned potential PET-MAD relaxed 12 of low energy, of which 11 kept their bonds. r²SCAN in our DFT code (PAW, 500 eV) relaxed the lowest 3 of those to 0.04 eV/Å. The runs that made it aren't among those below.", "relaxation": "r²SCAN+rVV10 in our DFT code relaxed that cell again, to 0.01 eV/Å, on r²SCAN's lattice, at which it leaves the channel in slight tension (about 0.6% in Ge), with no spin and with only its lowest 3 Å held. No atom moved more than 0.19 Å. It wasn't searched for unstable modes.", "warnings": ["The channel is only about 2 to 3 nm thick, so it is a quantum well and not a wafer's inversion layer. The inverse capacitance includes the carriers' depth in it, and so depends on its thickness, on their sign and density, and on whether the interface holds them. In many such cells they spread through the whole well.", "The k-mesh is too coarse to resolve the subbands away from Γ, or any other valleys, and there is no spin–orbit coupling. Neither effect was tested.", "So small a cell of a glass gives only rough values."], "definitions": "The permittivity is along the film's normal. For a film of thickness t, 1/C per area is t/(ε ε₀) plus this one interface's inverse capacitance, and a capacitor's other interface adds its own. t counts from an arbitrary plane between the two sides, at the height 28.04 Å in the structure below, and each Å by which that plane is moved into the film adds 11.29/ε m²/F. A negative value only means that the film acts thinner than t. The added oxide thickness is the same quantity in Å of SiO₂. The channel's quantum capacitance is left out, and is a further term in series, which can be far larger.", "with_relaxed_ions": {"method": "r²SCAN+rVV10, on 4×4 k-points with 0.026 eV of Fermi–Dirac smearing. A charged sheet over the film draws in 3×10¹² electrons per cm², and the values come from a straight line through the potential's change in the film. The ions relax in its field, at 0 K, with the film free along its normal and in shear but clamped in its plane. Constant forces cancel those that the first relaxation left.", "program": "Our DFT code (PAW, 500 eV)", "known_error": "The inverse capacitance depends on the model by several m²/F. Two of CaF₂ on Si(111), with 20 and 30 Å of Si, differ by 3.2. Four of SiO₂ on Si(001), with different bonding, were nearly 5 apart in a trial, which missed our bar of 2.9. The permittivity's error is unknown here. In thicker, unstrained crystalline films on metals it was a median of 4% from measurements, but four of five above 30 were 18 to 110% too high.", "warnings": ["Some of these results are doubtful; see the notes after them."], "why_null": "The film is too thin or uneven for one permittivity, which varies by 10% in its middle. The inverse capacitance's own estimated error is 1.2 m²/F.", "errors_from_the_lines_bend_and_any_leak_alone": {"permittivity": 0.7, "inverse_capacitance_m2_per_F": 1.0}, "static_permittivity": null, "inverse_interface_capacitance_m2_per_F": null, "added_oxide_thickness_A": null, "notes_on_the_results": {"warnings": ["The gate stack's results may be inaccurate because the permittivity varies by 9.9% near the middle of the film. Use a thicker film of one material."]}}, "with_frozen_ions": {"method": "r²SCAN+rVV10, on 4×4 k-points with 0.026 eV of Fermi–Dirac smearing. A charged sheet over the film draws in 3×10¹² electrons per cm², and the values come from a straight line through the potential's change in the film. The ions are frozen.", "program": "Our DFT code (PAW, 500 eV)", "known_error": "The inverse capacitance depends on the model by several m²/F. Two of CaF₂ on Si(111), with 20 and 30 Å of Si, differ by 3.2. Four of SiO₂ on Si(001), with different bonding, were nearly 5 apart in a trial, which missed our bar of 2.9. The permittivity's error is unknown here. In thicker, unstrained crystalline films on metals it was 5% too high on average.", "warnings": ["Some of these results are doubtful; see the notes after them."], "why_null": "The film is too thin or uneven for one permittivity, which varies by 6% in its middle. The inverse capacitance's own estimated error is 1.4 m²/F.", "errors_from_the_lines_bend_and_any_leak_alone": {"permittivity": 0.2, "inverse_capacitance_m2_per_F": 1.0}, "electronic_permittivity": null, "inverse_interface_capacitance_m2_per_F": null, "added_oxide_thickness_A": null, "notes_on_the_results": {"warnings": ["The gate stack's results may be inaccurate because the permittivity varies by 6.3% near the middle of the film. Use a thicker film of one material."]}}, "structure": {"about": "As relaxed above.", "cell_in_the_plane_A": [[7.693, 0.0], [0.0, 7.693]], "symbols": "Si Si Si Si Si Si Si Si Si Si Si Si Si Si Si Si Si Si Si Si Si Si Si Si Si Si Si Si Si Si Si Si Si Si Si Si Si Si Si Si Si Si Si Si Si Si Si Si Si Si Si Si Si Si Si Si Si Si Si Si Si Si Si Si H H H H H H H H Si Si Si Si Si Si Si Si Si Si Si Si Si Si Si Si Si Si Si Si Si Si Si Si Si Si Si Si Si Si Si N N N N N N N N N N N N N N N N N N N N N N N N N N N N N N N N N N N N N N N N N N N N H H H H H H H H", "positions_A": "7.46 3.90 27.70; 7.38 7.68 27.48; 4.10 7.70 27.82; 4.15 3.90 27.84; 7.65 5.74 26.24; 0.08 1.98 26.39; 3.89 5.79 26.43; 3.76 1.96 26.55; 1.97 5.76 25.05; 1.97 1.93 25.04; 5.72 5.75 24.94; 5.73 1.95 25.14; 1.95 3.85 23.68; 1.95 7.69 23.70; 5.76 0.04 23.71; 5.73 3.80 23.66; 7.69 3.83 22.35; 7.70 0.02 22.36; 3.85 7.71 22.32; 3.84 3.83 22.29; 7.69 5.77 21.01; 0.01 1.92 20.98; 3.85 5.78 20.97; 3.83 1.91 20.94; 1.91 5.77 19.63; 1.91 1.92 19.59; 5.78 5.77 19.62; 5.78 1.92 19.61; 1.92 3.86 18.26; 1.91 7.68 18.25; 5.78 7.69 18.26; 5.78 3.85 18.26; 7.69 3.85 16.90; 7.69 7.69 16.89; 3.85 7.69 16.90; 3.85 3.85 16.91; 7.69 5.77 15.53; 7.69 1.92 15.54; 3.85 5.77 15.54; 3.85 1.92 15.55; 1.92 5.77 14.18; 1.92 1.92 14.19; 5.77 5.77 14.18; 5.77 1.92 14.19; 1.92 3.85 12.83; 1.92 7.69 12.83; 5.77 7.69 12.83; 5.77 3.84 12.82; 7.69 3.85 11.47; 7.69 7.69 11.47; 3.85 7.69 11.47; 3.85 3.85 11.47; 0.00 5.77 10.11; 0.00 1.92 10.11; 3.85 5.77 10.11; 3.85 1.92 10.11; 1.92 5.77 8.75; 1.92 1.92 8.75; 5.77 5.77 8.75; 5.77 1.92 8.75; 1.92 3.85 7.41; 1.92 0.00 7.41; 5.77 0.00 7.41; 5.77 3.85 7.41; 0.80 3.85 6.50; 3.05 3.85 6.50; 0.80 0.00 6.50; 3.05 0.00 6.50; 4.64 0.00 6.50; 6.90 0.00 6.50; 4.64 3.85 6.50; 6.90 3.85 6.50; 0.86 3.95 35.88; 6.46 7.12 29.66; 5.74 2.55 38.91; 0.20 0.50 39.51; 2.70 6.62 35.44; 6.36 5.20 34.00; 1.37 5.97 38.11; 1.00 3.32 32.96; 2.79 7.17 32.63; 1.65 0.15 29.98; 2.67 3.33 42.56; 6.33 4.18 29.85; 5.37 0.30 40.87; 2.51 6.75 40.81; 3.87 5.84 30.04; 5.14 0.39 34.21; 0.21 5.04 42.43; 6.50 5.35 39.76; 0.81 3.26 38.75; 7.35 1.89 30.82; 4.30 1.12 36.76; 1.47 1.03 37.00; 2.75 1.81 34.62; 1.85 3.56 30.13; 6.14 3.04 32.83; 3.01 1.49 39.42; 4.83 5.39 42.11; 5.62 2.90 35.67; 7.50 0.09 32.44; 3.42 4.80 32.79; 3.52 4.36 39.76; 6.76 4.32 35.55; 5.60 5.70 29.95; 2.66 5.82 39.34; 3.68 4.27 41.51; 5.82 3.66 28.27; 4.66 1.54 39.90; 1.26 1.88 29.98; 0.63 7.55 37.95; 6.57 7.14 39.91; 7.37 2.17 39.48; 0.38 7.19 29.02; 7.36 4.35 32.94; 5.20 4.25 39.17; 1.80 5.44 36.48; 6.42 6.95 33.63; 5.78 0.13 28.24; 0.11 1.87 32.52; 4.18 6.86 41.38; 4.92 4.27 33.43; 6.23 1.06 42.16; 2.25 3.76 31.88; 3.26 4.29 29.36; 2.65 5.96 33.88; 3.90 2.46 35.69; 6.43 5.06 41.50; 1.34 7.34 31.71; 0.92 2.70 37.09; 6.04 3.00 31.02; 2.43 3.10 39.35; 3.58 0.86 33.33; 1.65 3.16 34.50; 0.34 4.20 29.40; 1.39 6.24 42.04; 3.68 6.07 31.68; 3.22 7.33 29.34; 0.19 4.87 38.82; 5.97 1.92 34.26; 1.83 0.50 35.41; 4.41 7.39 35.71; 1.82 0.57 40.31; 3.02 0.89 37.82; 0.99 3.54 42.23; 5.70 2.03 37.26; 6.55 0.38 31.04; 6.50 0.49 42.95; 5.82 1.93 42.50; 0.45 2.74 41.92; 1.18 7.10 42.56; 4.88 5.44 43.58; 7.49 5.36 43.82; 3.00 3.79 43.93; 2.97 1.88 42.47"}, "run_times": ["r²SCAN+rVV10 relaxation of the stack in our DFT code (155 atoms): 204 s on 32 vCPUs (AMD EPYC).", "r²SCAN+rVV10 gating of the stack with frozen ions in our DFT code (155 atoms): 643 s on 16 vCPUs (AMD EPYC).", "r²SCAN+rVV10 gating of the stack with relaxed ions in our DFT code (155 atoms): 862 s on 32 vCPUs (AMD EPYC)."]}